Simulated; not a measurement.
{"formula": "Sc11Mg13", "space_group": "Cmmm", "property": "plasma frequency and Fermi velocity", "method": {"name": "r²SCAN", "program": "The DFT code and BoltzTraP2 26.3.1", "known_error": "In our tests on 28 metals, its plasma frequencies missed the measured ones by 13% in the median and were mostly too high, most of all in the magnets Fe and FeSn, at 1.7 and 2.6 times the measured."}, "notes": ["BoltzTraP2 interpolated the bands from 3179 irreducible k-points. The sums over the Fermi surface are at 300 K, without spin–orbit coupling. The plasma frequency is Drude's, unscreened. All electrons are taken to have one mean free path λ, which isn't calculated. Correlations that make electrons heavier are left out.", "These are the figures of the magnetic order that is given, and can change much with that order."], "caution": "The crystal's structure or ground state is in some doubt; see the notes after the results.", "structure": {"cell": {"a": 14.452, "b": 21.483, "c": 3.592}, "sites": [["Sc", "2a", 0, 0, 0], ["Sc", "4g", 0.2482, 0, 0], ["Sc", "4i", 0, 0.1659, 0], ["Sc", "4i", 0, 0.3305, 0], ["Sc", "8p", 0.2484, 0.3334, 0], ["Mg", "2b", 0.5, 0, 0], ["Mg", "8q", 0.1223, 0.418, 0.5], ["Mg", "8q", 0.1251, 0.0834, 0.5], ["Mg", "8q", 0.1261, 0.2486, 0.5]], "relaxed_in": "r²SCAN", "starting_structure": "a guess, made by putting other elements into another crystal's structure, and relaxing or resizing it with learned potentials"}, "values": {"plasma_frequency_eV": 2.84, "rms_fermi_velocity_1e5_m_per_s": 3.02, "resistivity_times_mean_free_path_1e-16_ohm_m2": 20.4, "lowest_plasma_frequency_eV": 2.56, "highest_plasma_frequency_eV": 3.16, "resistivity_times_mean_free_path_along_best_axis_1e-16_ohm_m2": 17.0, "resistivity_times_mean_free_path_along_worst_axis_1e-16_ohm_m2": 24.0, "spin_polarisation_of_current_percent": -15}, "ground_state": {"method": "r²SCAN", "program": "dft", "energy_above_hull_meV_per_atom": 1, "magnetic_order": "ferrimagnetic", "kind_of_order_is_decided_in_this_method": false}, "notes_on_the_results": {"notes": ["The plasma frequency is 3.16 eV along c, 2.76 along a and 2.56 along b, with a root mean square of 2.84.", "The resistivity times λ is 17.0 × 10⁻¹⁶ Ω m² along c, 21.5 along a and 24.0 along b, with a harmonic mean of 20.4.", "The mean plasma frequency is 1.85 eV for the majority spin and 2.15 eV for the minority spin, which add in squares. In these sums the two spins have 0.40 and 0.39 states per eV and atom, with root-mean-square velocities of 2.77 and 3.26 × 10⁵ m/s. With one relaxation time, the current's spin polarisation is 15%, in favour of the minority spin.", "The remaining notes are on the crystal's structure and ground state.", "The magnetic order is undecided, since the lowest states are too close to rank with confidence. DFT often gives a metal weak moments that the real one lacks, so this one's may not be real."]}, "run_times": {"this_property": ["r²SCAN single point with band energies, 17 runs (24 atoms, 168 k-points, spin-polarised): from 51 s (bands at 36 k-points) to 9.2 min (bands at 558 k-points) on 16 vCPUs, summing to 79 min.", "BoltzTraP2, band interpolation and Boltzmann transport, 5 runs (24 atoms): from 5 s (33 bands, 36 irreducible k-points) to 13 s (36 bands, 1,116 irreducible k-points) on 4 vCPUs, summing to 41 s.", "BoltzTraP2, band interpolation and Boltzmann transport (24 atoms, 36 bands, 3,179 irreducible k-points): 55 s on 32 vCPUs (AMD EPYC).", "Together these used 22 vCPU-hours."]}}